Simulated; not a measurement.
{"material": "Cmcm YSi(111) on I4/mcm BaTe₂(100)", "family": "metals on semiconductors and insulators", "design": {"substrate": "BaTe2", "film": "YSi", "fit": 1}, "method": "One abrupt interface between two stoichiometric slabs in vacuum, at 0 K, with the film strained to the substrate. Indices are on the axes of each space group's standard setting. Each crystal was relaxed beforehand in r²SCAN+rVV10 in VASP. The learned potential PET-MAD ranked its faces and endings, and with D3 chose the arrangement, and but for magnetic metals and some other magnets set the film's thinning and inner displacements and each slab's far face, which DFT holds as they are. r²SCAN+rVV10 in our DFT code (PAW, 480 eV, dipole correction) relaxed up to 6 Å on each side of the interface, and the same atoms of each slab alone, for up to three pairs of endings. The values are those of the pair with the highest work of separation less the cost of its two cuts, which is the potential's less what the bare slabs gain in DFT. Band edges are those of the unstrained bulk crystals in HSE06, plus any spin–orbit shift from r²SCAN in VASP, lined up by the atoms' potentials in each slab's middle, and followed to the interface along any field there.", "check_against_measurements": {"summary": "The barriers were compared with published measurements on 249 pairs, whatever face was measured and with a pair's two barriers related by its measured gap, and were 0.45 eV off for electrons and 0.53 for holes (root mean square), with the largest misses on wide gaps. Their differences between two substrates under one metal beat predicting none, though for electrons only narrowly without the gaps of over 5 eV, but those between two metals on one substrate didn't: they were 0.44 eV off against 0.38, though 70% of those measured at 0.2 eV or more had the right sign. The works were compared with those of 62 pairs, mostly from liquid drops on ceramics or glass and then raised by 28% (the median by which the solid metals' calculated surface energies exceed their liquids' measured surface tensions), and were 0.76 J/m² too high on average, most of all on nitrides, SiC and diamond, and their differences were worse than predicting none (1.04 against 0.54 J/m²). The dipole is unchecked. Where two metals' barriers were calculated to differ by 0.65 eV or more, the measured difference was typically a third of that, so a ranking of metals is the calculation's, and may not hold in real contacts. The 25 electron barriers that were calculated at 0.6 eV or less, with 1.5 eV or more for holes, were 0.5 eV too low on average. About a fifth of the library was added after this comparison: most of its magnets, ordered alloys and semimetals, every crystal of over 24 atoms, and those with Pr, Nd or a noble gas. Eleven electron barriers with those metals, seven of them Cr's, were then 0.77 eV off, or 0.43 without Cr on BN, which was 2.2 eV too low. Three more were stopped unfinished.", "properties": {"electron barrier": {"bar": "missed, with an error in a change of substrate of 0.63 eV, against a bar of 0.40 and 1.31 for predicting no change", "least_change_taken_as_resolved": "0.65 eV"}, "hole barrier": {"bar": "missed, with an error in a change of substrate of 0.80 eV, against a bar of 0.40 and 1.71 for predicting no change", "least_change_taken_as_resolved": "0.8 eV"}}, "failed": {"a barrier's change between two metals on one substrate": "an error of 0.44 eV, against a bar of 0.40 and 0.38 for predicting no change", "work of separation": "an error in a change of 1.04 J/m², against a bar of 0.45 and 0.54 for predicting no change"}}, "known_limit": "Against measurements of liquid metals on crystals with a gap, this method's works of separation did worse than predicting no change. They are those of ideal, clean faces, and can be many times the measured ones, above all on diamond, SiC and nitrides.", "warnings": ["Nothing tests how far the two crystals would react in time, or whether this interface could be grown. Other faces, endings or oxygen contents can give very different values."], "caution": "Some of these results are doubtful; see the notes after them.", "substrate": {"formula": "BaTe2", "space_group": "I4/mcm", "lattice_lengths_A": [7.206, 7.206, 8.941], "face": "(100)", "cells_in_the_ending": 1, "outer_planes_before_relaxing": "Te₂, Ba₂ at 1.0 Å, Te₂ at 2.0 Å", "on_the_relaxed_bare_face": "each element's outermost atom lies at a depth of 0.0 Å for Te and 1.1 Å for Ba", "hse06_gap_eV": 1.08, "r2scan_rvv10_gap_without_spin_orbit_coupling_eV": 0.75, "spin_orbit_coupling_included": true, "bare_ionisation_energy_eV": 4.41, "bare_electron_affinity_eV": 3.33}, "film": {"formula": "YSi", "space_group": "Cmcm", "lattice_lengths_A": [4.276, 10.526, 3.837], "face": "(111)", "cells_in_the_ending": 1, "outer_planes_before_relaxing": "YSi, YSi at 0.9 Å, YSi at 2.8 Å", "on_the_relaxed_bare_face": "each element's outermost atom lies at a depth of 0.0 Å for Si and 0.2 Å for Y", "note": "The lattice lengths are the unstrained crystal's, and the bare levels the strained film's.", "bare_work_function_eV": 3.67}, "fit": "4 cells of YSi(111) on 2 of BaTe₂(100), with [1-10] along [011], in 128.9 Å² and 164 atoms; the film is strained by +1.8% and +1.0% in the plane and −0.2% along its normal", "values": {"electron_barrier_eV": 0.61, "hole_barrier_eV": 0.47, "work_of_separation_J_per_m2": 1.3, "shortest_distance_across_A": 2.59, "interface_dipole_eV": -0.27}, "standard_errors": {}, "definitions": {"electron_barrier_eV": "The substrate's conduction edge less the Fermi level.", "hole_barrier_eV": "The Fermi level less the substrate's valence edge.", "work_of_separation_J_per_m2": "The energy to part the interface into two relaxed slabs, with the film still strained.", "shortest_distance_across_A": "The shortest distance between an atom of the substrate and one of the film.", "interface_dipole_eV": "How far joining raises the film's levels against the substrate's, from where a common vacuum level puts them."}, "search": ["the learned potential PET-MAD, with D3's dispersion, relaxed 32 placings, and has a work of separation of 1.37 J/m² for this one", "BaTe₂ ends, before relaxing and in one cell of its face, in Te₂, Ba₂ at 1.0 Å, Te₂ at 2.0 Å", "YSi ends, before relaxing and in one cell of its face, in YSi, YSi at 0.9 Å, YSi at 2.8 Å"], "other_endings": [], "bonding": "shortest distance across 2.59 Å (Si–Te, the film's atom first); contacts within 1.17 times their covalent radii and 0.7 Å of both atoms' shortest: Si–Te 3.1 per nm² at 2.59–2.72 Å, Y–Te 7.8 per nm² at 2.97–3.13 Å", "structure": {"cell_A": [[7.206, 8.941, 0.0], [-7.206, 8.941, 0.0], [0.0, 0.0, 51.2]], "symbols": "Te Te Ba Ba Te Te Te Te Ba Ba Te Te Te Te Ba Ba Te Te Te Te Ba Ba Te Te Te Te Ba Ba Te Te Te Te Ba Ba Te Te Te Te Ba Ba Te Te Te Te Ba Ba Te Te Te Te Ba Ba Te Te Te Te Ba Ba Te Te Te Te Ba Ba Te Te Te Te Ba Ba Te Te Te Te Ba Ba Te Te Te Te Ba Ba Te Te Si Y Y Si Si Y Y Si Si Y Y Si Si Y Y Si Si Y Y Si Si Y Y Si Si Y Y Si Si Y Y Si Si Y Y Si Si Y Y Si Si Y Y Si Si Y Y Si Si Y Y Si Si Y Y Si Si Y Y Si Si Y Y Si Si Y Y Si Si Y Y Si Si Y Y Si Si Y Y Si", "substrate_atoms": 84, "positions_from_the_learned_potential_A": [[-2.49, 13.41, 6.57], [-4.72, 8.95, 6.57], [-0.0, 11.18, 7.72], [0.0, 15.65, 7.72], [2.7, 4.47, 8.47], [4.51, 8.94, 8.47], [-6.25, 8.94, 10.22], [-0.95, 13.42, 10.22], [3.6, 6.71, 11.19], [-3.6, 11.18, 11.19], [6.22, 8.94, 12.21], [0.99, 4.47, 12.21], [-2.62, 13.41, 13.83], [-4.59, 8.94, 13.83], [0.0, 2.24, 14.82], [-0.0, 6.71, 14.82], [2.62, 4.47, 15.81], [-2.62, 8.94, 15.81], [-6.22, 8.94, 17.44], [-0.99, 13.41, 17.44], [3.6, 6.71, 18.42], [-3.6, 11.18, 18.42], [-0.99, 8.94, 19.41], [0.99, 4.47, 19.41], [-2.62, 13.41, 21.04], [-4.59, 8.94, 21.04], [0.0, 2.24, 22.03], [0.0, 6.71, 22.03], [2.62, 4.47, 23.02], [-2.62, 8.94, 23.02], [-6.22, 8.94, 24.64], [-0.99, 13.41, 24.64], [3.6, 6.69, 25.56], [-3.61, 11.18, 25.71], [-1.02, 8.91, 26.61], [1.06, 4.51, 26.58], [-2.83, 13.72, 28.33], [-4.4, 8.81, 28.3], [-0.36, 11.3, 29.1], [0.35, 6.83, 29.14], [2.48, 4.13, 30.85], [-2.37, 9.18, 30.83], [-2.49, 4.47, 6.57], [2.49, 8.95, 6.57], [-0.0, 2.24, 7.72], [0.0, 6.71, 7.72], [2.7, 13.41, 8.47], [-2.7, 8.94, 8.47], [0.95, 8.94, 10.22], [-0.95, 4.48, 10.22], [-3.6, 6.71, 11.19], [3.6, 11.18, 11.19], [-0.99, 8.94, 12.21], [0.99, 13.41, 12.21], [-2.62, 4.47, 13.83], [2.62, 8.94, 13.83], [-0.0, 11.18, 14.82], [-0.0, 15.65, 14.82], [2.62, 13.41, 15.81], [4.59, 8.94, 15.81], [0.99, 8.94, 17.44], [-0.99, 4.47, 17.44], [-3.6, 6.71, 18.42], [3.6, 11.18, 18.42], [6.22, 8.94, 19.41], [0.99, 13.41, 19.41], [-2.62, 4.47, 21.04], [2.62, 8.94, 21.04], [-0.0, 11.18, 22.03], [-0.0, 15.65, 22.03], [2.62, 13.41, 23.02], [4.59, 8.94, 23.02], [0.99, 8.94, 24.64], [-0.99, 4.47, 24.64], [-3.56, 6.73, 25.62], [3.58, 11.16, 25.48], [6.12, 9.17, 26.5], [1.08, 13.2, 26.5], [-2.0, 4.53, 29.85], [2.43, 9.46, 29.61], [0.3, 2.16, 29.13], [0.05, 15.67, 28.45], [1.37, 13.77, 30.95], [5.94, 8.51, 30.99], [1.17, 9.67, 44.63], [-1.83, 10.21, 44.4], [3.52, 11.49, 43.84], [0.55, 11.91, 43.79], [-1.06, 11.38, 41.88], [1.37, 9.63, 41.71], [1.42, 13.14, 41.13], [3.87, 11.41, 40.95], [2.25, 10.81, 39.16], [-0.72, 11.31, 38.98], [1.13, 8.12, 38.38], [1.76, 13.09, 38.21], [0.14, 12.49, 36.43], [2.59, 10.76, 36.22], [-0.97, 9.8, 35.66], [1.49, 8.06, 35.41], [3.5, 11.97, 33.66], [0.48, 12.42, 33.53], [2.32, 9.27, 32.58], [-0.58, 9.8, 32.78], [-4.24, 11.9, 44.63], [-0.03, 3.51, 44.4], [-1.88, 13.72, 43.84], [2.35, 5.2, 43.79], [0.74, 4.68, 41.88], [-4.03, 11.86, 41.71], [3.22, 6.43, 41.13], [-1.54, 13.64, 40.95], [-3.15, 13.05, 39.16], [1.09, 4.61, 38.98], [-4.27, 10.35, 38.38], [3.56, 6.38, 38.21], [1.95, 5.8, 36.41], [-2.82, 13.0, 36.24], [0.85, 3.12, 35.69], [-3.91, 10.3, 35.48], [-1.92, 14.21, 33.69], [2.29, 5.68, 33.5], [-3.12, 11.43, 32.86], [1.0, 2.97, 32.82], [-2.44, 5.2, 44.63], [1.77, 14.68, 44.4], [-0.08, 7.02, 43.84], [-3.05, 7.44, 43.79], [-4.66, 6.91, 41.88], [-2.23, 5.16, 41.71], [-2.18, 8.67, 41.13], [0.27, 6.94, 40.95], [-1.35, 6.34, 39.16], [-4.32, 6.84, 38.98], [-2.47, 3.65, 38.38], [-1.84, 8.62, 38.21], [-3.45, 8.03, 36.41], [-1.01, 6.3, 36.19], [2.61, 14.27, 35.7], [-2.14, 3.59, 35.44], [-0.06, 7.53, 33.57], [-3.09, 7.95, 33.51], [-1.32, 4.71, 32.68], [-4.17, 5.29, 32.88], [-0.64, 16.37, 44.63], [3.57, 7.98, 44.4], [-5.49, 9.25, 43.84], [5.95, 9.67, 43.79], [4.35, 9.15, 41.88], [-0.43, 16.33, 41.71], [-0.38, 1.96, 41.13], [-5.14, 9.17, 40.95], [-6.76, 8.58, 39.16], [4.69, 9.08, 38.98], [-0.67, 14.82, 38.38], [-0.04, 1.91, 38.21], [5.55, 10.27, 36.43], [-6.42, 8.54, 36.25], [4.47, 7.59, 35.71], [-0.33, 14.76, 35.5], [-5.51, 9.75, 33.7], [5.91, 10.17, 33.54], [0.51, 15.92, 32.96], [4.58, 7.43, 32.88]], "relaxed_positions_A": [[-2.49, 13.41, 6.57], [-4.72, 8.95, 6.57], [-0.0, 11.18, 7.72], [0.0, 15.65, 7.72], [2.7, 4.47, 8.47], [4.51, 8.94, 8.47], [-6.25, 8.94, 10.22], [-0.95, 13.42, 10.22], [3.6, 6.71, 11.19], [-3.6, 11.18, 11.19], [6.22, 8.94, 12.21], [0.99, 4.47, 12.21], [-2.62, 13.41, 13.83], [-4.59, 8.94, 13.83], [0.0, 2.24, 14.82], [0.0, 6.71, 14.82], [2.62, 4.47, 15.81], [-2.62, 8.94, 15.81], [-6.22, 8.94, 17.44], [-0.99, 13.41, 17.44], [3.6, 6.71, 18.42], [-3.6, 11.18, 18.42], [-0.99, 8.94, 19.41], [0.99, 4.47, 19.41], [-2.62, 13.41, 21.04], [-4.59, 8.94, 21.04], [0.0, 2.24, 22.03], [0.0, 6.71, 22.03], [2.62, 4.47, 23.02], [-2.62, 8.94, 23.02], [-6.22, 8.94, 24.64], [-0.99, 13.41, 24.64], [3.59, 6.71, 25.56], [-3.6, 11.19, 25.72], [-1.04, 8.9, 26.61], [1.08, 4.52, 26.57], [-2.84, 13.72, 28.26], [-4.42, 8.86, 28.25], [-0.39, 11.31, 29.13], [0.43, 6.85, 29.19], [2.43, 4.12, 30.86], [-2.38, 9.18, 30.83], [-2.49, 4.47, 6.57], [2.49, 8.95, 6.57], [-0.0, 2.24, 7.72], [0.0, 6.71, 7.72], [2.7, 13.41, 8.47], [-2.7, 8.94, 8.47], [0.95, 8.94, 10.22], [-0.95, 4.48, 10.22], [-3.6, 6.71, 11.19], [3.6, 11.18, 11.19], [-0.99, 8.94, 12.21], [0.99, 13.41, 12.21], [-2.62, 4.47, 13.83], [2.62, 8.94, 13.83], [0.0, 11.18, 14.82], [0.0, 15.65, 14.82], [2.62, 13.41, 15.81], [4.59, 8.94, 15.81], [0.99, 8.94, 17.44], [-0.99, 4.47, 17.44], [-3.6, 6.71, 18.42], [3.6, 11.18, 18.42], [6.22, 8.94, 19.41], [0.99, 13.41, 19.41], [-2.62, 4.47, 21.04], [2.62, 8.94, 21.04], [0.0, 11.18, 22.03], [0.0, 15.65, 22.03], [2.62, 13.41, 23.02], [4.59, 8.94, 23.02], [0.99, 8.94, 24.64], [-0.99, 4.47, 24.64], [-3.55, 6.72, 25.65], [3.58, 11.16, 25.55], [6.12, 9.17, 26.5], [1.07, 13.19, 26.5], [-2.02, 4.64, 29.79], [2.47, 9.55, 29.5], [0.23, 2.19, 29.18], [0.05, 15.67, 28.47], [1.33, 13.76, 30.94], [5.9, 8.54, 30.96], [1.21, 9.64, 44.64], [-1.79, 10.18, 44.4], [3.56, 11.46, 43.84], [0.59, 11.88, 43.79], [-1.02, 11.36, 41.88], [1.41, 9.6, 41.71], [1.46, 13.11, 41.13], [3.91, 11.38, 40.95], [2.29, 10.78, 39.16], [-0.68, 11.29, 38.98], [1.17, 8.09, 38.39], [1.8, 13.06, 38.21], [0.17, 12.46, 36.41], [2.61, 10.75, 36.2], [-0.96, 9.79, 35.65], [1.52, 8.06, 35.4], [3.51, 11.95, 33.64], [0.47, 12.41, 33.53], [2.33, 9.28, 32.54], [-0.58, 9.79, 32.77], [-4.2, 11.88, 44.64], [0.01, 3.48, 44.4], [-1.84, 13.7, 43.84], [2.39, 5.17, 43.79], [0.78, 4.65, 41.88], [-3.99, 11.83, 41.71], [3.26, 6.4, 41.13], [-1.49, 13.62, 40.95], [-3.11, 13.02, 39.16], [1.13, 4.58, 38.98], [-4.23, 10.33, 38.39], [3.6, 6.36, 38.21], [1.96, 5.8, 36.4], [-2.8, 12.99, 36.24], [0.88, 3.11, 35.67], [-3.9, 10.29, 35.48], [-1.94, 14.19, 33.68], [2.28, 5.68, 33.5], [-3.13, 11.42, 32.87], [0.99, 2.94, 32.81], [-2.4, 5.17, 44.64], [1.81, 14.66, 44.4], [-0.04, 6.99, 43.84], [-3.01, 7.41, 43.79], [-4.62, 6.89, 41.88], [-2.19, 5.13, 41.71], [-2.14, 8.64, 41.13], [0.31, 6.91, 40.95], [-1.31, 6.31, 39.16], [-4.28, 6.82, 38.98], [-2.43, 3.62, 38.39], [-1.8, 8.59, 38.21], [-3.43, 8.01, 36.4], [-0.99, 6.3, 36.17], [2.63, 14.26, 35.68], [-2.12, 3.59, 35.43], [-0.05, 7.5, 33.55], [-3.1, 7.94, 33.49], [-1.34, 4.72, 32.67], [-4.18, 5.28, 32.86], [-0.6, 16.35, 44.64], [3.61, 7.95, 44.4], [-5.45, 9.23, 43.84], [5.99, 9.64, 43.79], [4.39, 9.12, 41.88], [-0.39, 16.3, 41.71], [-0.34, 1.93, 41.13], [-5.1, 9.15, 40.95], [-6.71, 8.55, 39.16], [4.73, 9.05, 38.98], [-0.63, 14.8, 38.39], [0.0, 1.88, 38.21], [5.57, 10.27, 36.41], [-6.4, 8.52, 36.24], [4.48, 7.59, 35.69], [-0.31, 14.75, 35.5], [-5.52, 9.73, 33.67], [5.89, 10.16, 33.52], [0.48, 15.92, 32.95], [4.58, 7.39, 32.86]], "largest_force_eV_per_A": 0.039}, "notes_on_the_results": {"warnings": ["The joined cell has rearranged, moving an atom of Te in BaTe₂ by 1.7 Å, and another search could end elsewhere.", "The crystals have begun to react or mix, and the values include that. These atoms have lost at least half of their shortest bonds to their own crystal, and are bonded to the other: 2 Te of BaTe₂ (from Te to Y) and 2 Te of BaTe₂ (from Te to Si)."]}, "run_times": ["structure search with the learned potential PET-MAD and D3 (164 atoms): 261 s on 16 vCPUs (AMD EPYC).", "r²SCAN+rVV10 potentials and edges of a bulk crystal in our DFT code (6 atoms): 13 s on 16 vCPUs (Intel Xeon).", "HSE06 band edges of a bulk crystal in our DFT code (6 atoms): 25 s on 16 vCPUs (AMD EPYC).", "r²SCAN+rVV10 relaxation of a slab in our DFT code, 3 runs (80 to 164 atoms): 80 to 885 s each on 16 vCPUs (Intel Xeon).", "r²SCAN+rVV10 single point of a slab in our DFT code (164 atoms): 396 s on 60 vCPUs (AMD EPYC).", "r²SCAN+rVV10 single point of a slab in our DFT code, 2 runs (80 to 84 atoms): 158 to 369 s each on 16 vCPUs (Intel Xeon)."]}